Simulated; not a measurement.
{"material": "Fm-3m VH₂(111) on R-3c LaAlO₃(0001)", "family": "metals on semiconductors and insulators", "design": {"substrate": "LaAlO3", "film": "VH2", "fit": 1}, "method": "One abrupt interface between two stoichiometric slabs in vacuum, at 0 K, with the film strained to the substrate. Indices are on the axes of each space group's standard setting. Each crystal was relaxed beforehand in r²SCAN+rVV10 in VASP. The learned potential PET-MAD ranked its faces and endings, and with D3 chose the arrangement, and but for magnetic metals and some other magnets set the film's thinning and inner displacements and each slab's far face, which DFT holds as they are. r²SCAN+rVV10 in our DFT code (PAW, 480 eV, dipole correction) relaxed up to 6 Å on each side of the interface, and the same atoms of each slab alone, for up to three pairs of endings. The values are those of the pair with the highest work of separation less the cost of its two cuts, which is the potential's less what the bare slabs gain in DFT. Band edges are those of the unstrained bulk crystals in HSE06, plus any spin–orbit shift from r²SCAN in VASP, lined up by the atoms' potentials in each slab's middle, and followed to the interface along any field there.", "check_against_measurements": {"summary": "The barriers were compared with published measurements on 249 pairs, whatever face was measured and with a pair's two barriers related by its measured gap, and were 0.45 eV off for electrons and 0.53 for holes (root mean square), with the largest misses on wide gaps. Their differences between two substrates under one metal beat predicting none, though for electrons only narrowly without the gaps of over 5 eV, but those between two metals on one substrate didn't: they were 0.44 eV off against 0.38, though 70% of those measured at 0.2 eV or more had the right sign. The works were compared with those of 62 pairs, mostly from liquid drops on ceramics or glass and then raised by 28% (the median by which the solid metals' calculated surface energies exceed their liquids' measured surface tensions), and were 0.76 J/m² too high on average, most of all on nitrides, SiC and diamond, and their differences were worse than predicting none (1.04 against 0.54 J/m²). The dipole is unchecked. Where two metals' barriers were calculated to differ by 0.65 eV or more, the measured difference was typically a third of that, so a ranking of metals is the calculation's, and may not hold in real contacts. The 25 electron barriers that were calculated at 0.6 eV or less, with 1.5 eV or more for holes, were 0.5 eV too low on average. About a fifth of the library was added after this comparison: most of its magnets, ordered alloys and semimetals, every crystal of over 24 atoms, and those with Pr, Nd or a noble gas. Eleven electron barriers with those metals, seven of them Cr's, were then 0.77 eV off, or 0.43 without Cr on BN, which was 2.2 eV too low. Three more were stopped unfinished.", "properties": {"electron barrier": {"bar": "missed, with an error in a change of substrate of 0.63 eV, against a bar of 0.40 and 1.31 for predicting no change", "least_change_taken_as_resolved": "0.65 eV"}, "hole barrier": {"bar": "missed, with an error in a change of substrate of 0.80 eV, against a bar of 0.40 and 1.71 for predicting no change", "least_change_taken_as_resolved": "0.8 eV"}}, "failed": {"a barrier's change between two metals on one substrate": "an error of 0.44 eV, against a bar of 0.40 and 0.38 for predicting no change", "work of separation": "an error in a change of 1.04 J/m², against a bar of 0.45 and 0.54 for predicting no change"}}, "known_limit": "Against measurements of liquid metals on crystals with a gap, this method's works of separation did worse than predicting no change. They are those of ideal, clean faces, and can be many times the measured ones, above all on diamond, SiC and nitrides.", "warnings": ["VH₂ is taken to have no magnetic order, and so has no spin here, whether or not r²SCAN would give it a moment.", "Nothing tests how far the two crystals would react in time, or whether this interface could be grown. Other faces, endings or oxygen contents can give very different values."], "caution": "Some of these results are doubtful; see the notes after them.", "substrate": {"formula": "LaAlO3", "space_group": "R-3c", "lattice_lengths_A": [5.35, 5.35, 13.066], "face": "(0001)", "cells_in_the_ending": 2, "outer_planes_before_relaxing": "LaO₃, Al₂ at 1.1 Å, La₂O₆ at 2.2 Å", "on_the_relaxed_bare_face": "each element's outermost atom lies at a depth of 0.0 Å for O, 0.2 Å for La and 1.4 Å for Al", "hse06_gap_eV": 5.24, "r2scan_rvv10_gap_without_spin_orbit_coupling_eV": 4.34, "spin_orbit_coupling_included": true, "bare_ionisation_energy_eV": 7.07, "bare_electron_affinity_eV": 1.82}, "film": {"formula": "VH2", "space_group": "Fm-3m", "lattice_lengths_A": [4.182, 4.182, 4.182], "face": "(111)", "cells_in_the_ending": 1, "outer_planes_before_relaxing": "H, V at 0.6 Å, H at 1.2 Å, H at 2.4 Å", "on_the_relaxed_bare_face": "each element's outermost atom lies at a depth of 0.0 Å for H and 0.8 Å for V", "note": "The lattice lengths are the unstrained crystal's, and the bare levels the strained film's.", "bare_work_function_eV": 4.35}, "fit": "6 cells of VH₂(111) on 2 of LaAlO₃(0001), with [1-21] along [2-1-10], in 49.6 Å² and 162 atoms; the film is strained by +4.5% and +4.5% in the plane and −3.0% along its normal", "values": {"electron_barrier_eV": 0.39, "hole_barrier_eV": 4.86, "work_of_separation_J_per_m2": 0.51, "shortest_distance_across_A": 2.11, "interface_dipole_eV": 2.14}, "standard_errors": {}, "definitions": {"electron_barrier_eV": "The substrate's conduction edge less the Fermi level.", "hole_barrier_eV": "The Fermi level less the substrate's valence edge.", "work_of_separation_J_per_m2": "The energy to part the interface into two relaxed slabs, with the film still strained.", "shortest_distance_across_A": "The shortest distance between an atom of the substrate and one of the film.", "interface_dipole_eV": "How far joining raises the film's levels against the substrate's, from where a common vacuum level puts them."}, "search": ["the learned potential PET-MAD, with D3's dispersion, relaxed 32 placings, and has a work of separation of 0.92 J/m² for this one", "LaAlO₃(0001) is made neutral by a partly filled outer plane, and ends, before relaxing and in 2 cells of its face, in LaO₃, Al₂ at 1.1 Å, La₂O₆ at 2.2 Å", "VH₂ ends, before relaxing and in one cell of its face, in H, V at 0.6 Å, H at 1.2 Å, H at 2.4 Å"], "other_endings": [], "bonding": "shortest distance across 2.11 Å (V–O, the film's atom first); contacts within 1.17 times their covalent radii and 0.7 Å of both atoms' shortest: V–O 6.1 per nm² at 2.11–2.52 Å, H–La 4.0 per nm² at 2.34–2.67 Å, V–La 2.0 per nm² at 2.87 Å", "structure": {"cell_A": [[-2.675, 4.633, 0.0], [-8.024, -4.633, 0.0], [0.0, 0.0, 43.2]], "symbols": "La O O O Al Al La O O O La O O O Al Al La O O O La O O O Al Al La O O O La O O O Al Al La O O O La O O O Al Al La O O O La O O O Al Al La O O O La O O O Al Al La O O O La O O O Al Al La O O O La O O O Al Al O O La O H V H H V H H V H H V H H V H H V H H V H H V H H V H H V H H V H H V H H V H H V H H V H H V H H V H H V H H V H H V H H V H H V H H V H H V H", "substrate_atoms": 90, "positions_from_the_learned_potential_A": [[-5.33, -2.93, 7.02], [-9.3, -0.27, 7.32], [-6.59, -0.94, 7.18], [-5.95, 2.6, 6.76], [-5.38, 3.04, 8.3], [-8.06, -1.29, 8.2], [-10.66, -0.0, 9.18], [-4.15, -2.18, 9.22], [-6.78, -2.53, 9.16], [-7.77, -0.01, 9.43], [-5.39, -0.01, 9.26], [-9.33, -2.22, 9.18], [-4.11, 2.17, 9.15], [-2.52, -0.04, 9.09], [-5.38, -3.07, 10.34], [-2.65, 1.53, 10.15], [-2.63, -1.51, 11.43], [-9.31, 0.68, 11.42], [-6.61, 1.01, 11.45], [-5.56, -1.49, 11.34], [-8.07, -1.58, 11.39], [-3.94, 0.64, 11.33], [-1.3, 0.87, 11.37], [-2.8, 3.09, 11.34], [-8.02, -4.63, 12.46], [-5.36, 0.02, 12.46], [-5.35, -3.09, 13.55], [-1.41, -0.64, 13.55], [-4.09, -0.9, 13.55], [-5.2, 1.54, 13.55], [-2.67, 1.54, 13.55], [-6.76, -0.64, 13.55], [-9.44, -0.9, 13.55], [-7.87, -3.09, 13.55], [-2.67, -1.54, 14.64], [-8.02, -1.54, 14.64], [-2.67, 4.63, 15.73], [-6.61, 2.19, 15.73], [-3.94, 2.45, 15.73], [-2.83, -0.0, 15.73], [-5.35, -0.0, 15.73], [-1.26, 2.19, 15.73], [-6.61, -2.19, 15.73], [-8.17, -0.0, 15.73], [-5.35, -3.09, 16.82], [-2.67, 1.54, 16.82], [-2.67, -1.54, 17.91], [-6.76, -3.73, 17.91], [-1.41, 0.64, 17.91], [-2.52, 3.09, 17.91], [-8.02, -1.54, 17.91], [-4.09, 0.9, 17.91], [-6.76, 0.64, 17.91], [-5.2, -1.54, 17.91], [-0.0, -0.0, 19.0], [-5.35, -0.0, 19.0], [-5.35, -3.09, 20.09], [-3.94, 3.73, 20.09], [-9.29, -0.64, 20.09], [-8.17, -3.09, 20.09], [-2.67, 1.54, 20.09], [-6.61, -0.9, 20.09], [-3.94, -0.64, 20.09], [-5.5, 1.54, 20.09], [-5.34, 3.09, 21.14], [-8.03, -1.54, 21.16], [-7.99, -4.6, 22.25], [-4.06, -2.19, 22.31], [-6.72, -2.4, 22.28], [-7.91, -0.0, 22.28], [-5.39, -0.02, 22.15], [-9.42, -2.19, 22.29], [-4.08, 2.19, 22.3], [-2.53, -0.02, 22.27], [-8.02, 1.52, 23.44], [-2.64, 1.53, 23.34], [-5.34, 3.07, 24.26], [-9.34, 0.67, 24.44], [-6.59, 0.84, 24.38], [-5.44, -1.56, 24.56], [-7.98, -1.62, 24.42], [-3.89, 0.6, 24.45], [-1.27, 0.89, 24.44], [-2.9, 3.05, 24.5], [-10.41, -0.17, 25.57], [-5.36, 0.02, 25.3], [-0.81, 0.12, 26.87], [-5.09, 0.69, 26.83], [-2.62, 1.49, 26.55], [-9.15, -1.23, 26.43], [-3.97, 3.45, 36.44], [-3.07, 1.9, 35.74], [-4.86, 1.91, 35.34], [-3.08, 1.93, 34.01], [-4.87, 1.93, 33.51], [-3.97, 3.47, 32.97], [-4.91, 1.93, 31.73], [-3.93, 3.51, 31.24], [-3.05, 1.89, 30.98], [-4.12, 3.63, 29.49], [-3.25, 2.1, 29.32], [-4.86, 2.17, 28.45], [-6.64, 1.9, 36.44], [-5.75, 0.36, 35.74], [-7.53, 0.36, 35.34], [-5.76, 0.38, 34.01], [-7.54, 0.39, 33.51], [-6.65, 1.93, 32.97], [-7.56, 0.37, 31.68], [-6.67, 1.91, 31.16], [-5.82, 0.37, 30.58], [-6.74, 1.87, 29.34], [-5.76, 0.44, 28.7], [-7.64, 0.46, 28.1], [-3.97, 0.36, 36.44], [-3.07, -1.19, 35.74], [-4.86, -1.18, 35.34], [-3.08, -1.16, 34.01], [-4.87, -1.16, 33.51], [-3.97, 0.38, 32.97], [-4.94, -1.2, 31.71], [-4.07, 0.36, 31.22], [-3.09, -1.15, 30.85], [-4.09, 0.45, 29.42], [-3.25, -1.17, 29.15], [-4.88, -1.25, 28.24], [-9.32, 0.36, 36.44], [-8.42, -1.19, 35.74], [-2.18, 3.45, 35.34], [-8.43, -1.16, 34.01], [-2.19, 3.47, 33.51], [-9.32, 0.38, 32.97], [-2.14, 3.51, 31.72], [-9.32, 0.38, 31.12], [-8.43, -1.13, 30.5], [-9.4, 0.38, 29.28], [-8.56, -1.15, 28.67], [-2.38, 3.38, 28.42], [-6.64, -1.19, 36.44], [-5.75, -2.73, 35.74], [-7.53, -2.73, 35.34], [-5.76, -2.71, 34.01], [-7.54, -2.7, 33.51], [-6.65, -1.16, 32.97], [-7.5, -2.7, 31.7], [-6.69, -1.15, 31.09], [-5.79, -2.7, 30.61], [-6.72, -1.1, 29.25], [-5.85, -2.69, 28.88], [-7.57, -2.67, 28.13], [-1.29, 1.9, 36.44], [-0.4, 0.36, 35.74], [-2.18, 0.36, 35.34], [-0.41, 0.38, 34.01], [-2.19, 0.39, 33.51], [-1.3, 1.93, 32.97], [-2.18, 0.41, 31.72], [-1.24, 1.97, 31.19], [-0.39, 0.43, 30.67], [-1.35, 1.97, 29.37], [-0.52, 0.41, 28.85], [-2.37, 0.42, 28.64]], "relaxed_positions_A": [[-5.33, -2.93, 7.02], [-9.3, -0.27, 7.32], [-6.59, -0.94, 7.18], [-5.95, 2.6, 6.76], [-5.38, 3.04, 8.3], [-8.06, -1.29, 8.2], [-10.66, -0.0, 9.18], [-4.15, -2.18, 9.22], [-6.78, -2.53, 9.16], [-7.77, -0.01, 9.43], [-5.39, -0.01, 9.26], [-9.33, -2.22, 9.18], [-4.11, 2.17, 9.15], [-2.52, -0.04, 9.09], [-5.38, -3.07, 10.34], [-2.65, 1.53, 10.15], [-2.63, -1.51, 11.43], [-9.31, 0.68, 11.42], [-6.61, 1.01, 11.45], [-5.56, -1.49, 11.34], [-8.07, -1.58, 11.39], [-3.94, 0.64, 11.33], [-1.3, 0.87, 11.37], [-2.8, 3.09, 11.34], [-8.02, -4.63, 12.46], [-5.36, 0.02, 12.46], [-5.35, -3.09, 13.55], [-1.41, -0.64, 13.55], [-4.09, -0.9, 13.55], [-5.2, 1.54, 13.55], [-2.67, 1.54, 13.55], [-6.76, -0.64, 13.55], [-9.44, -0.9, 13.55], [-7.87, -3.09, 13.55], [-2.67, -1.54, 14.64], [-8.02, -1.54, 14.64], [-2.67, 4.63, 15.73], [-6.61, 2.19, 15.73], [-3.94, 2.45, 15.73], [-2.83, 0.0, 15.73], [-5.35, 0.0, 15.73], [-1.26, 2.19, 15.73], [-6.61, -2.19, 15.73], [-8.17, 0.0, 15.73], [-5.35, -3.09, 16.82], [-2.67, 1.54, 16.82], [-2.67, -1.54, 17.91], [-6.76, -3.73, 17.91], [-1.41, 0.64, 17.91], [-2.52, 3.09, 17.91], [-8.02, -1.54, 17.91], [-4.09, 0.9, 17.91], [-6.76, 0.64, 17.91], [-5.2, -1.54, 17.91], [0.0, 0.0, 19.0], [-5.35, 0.0, 19.0], [-5.35, -3.09, 20.09], [-3.94, 3.73, 20.09], [-9.29, -0.64, 20.09], [-8.17, -3.09, 20.09], [-2.67, 1.54, 20.09], [-6.61, -0.9, 20.09], [-3.94, -0.64, 20.09], [-5.5, 1.54, 20.09], [-5.34, 3.09, 21.17], [-8.03, -1.54, 21.19], [-8.0, -4.61, 22.29], [-4.07, -2.16, 22.3], [-6.72, -2.41, 22.26], [-7.89, 0.02, 22.26], [-5.38, -0.02, 22.2], [-9.44, -2.17, 22.28], [-4.09, 2.16, 22.27], [-2.5, -0.01, 22.25], [-8.03, 1.53, 23.44], [-2.65, 1.53, 23.35], [-5.36, 3.06, 24.33], [-9.35, 0.66, 24.4], [-6.57, 0.87, 24.37], [-5.47, -1.55, 24.53], [-7.99, -1.61, 24.5], [-3.9, 0.57, 24.39], [-1.26, 0.91, 24.43], [-2.95, 3.07, 24.45], [-10.46, -0.16, 25.54], [-5.35, 0.02, 25.3], [-0.83, 0.13, 26.87], [-5.02, 0.7, 26.8], [-2.64, 1.5, 26.62], [-9.19, -1.22, 26.36], [-3.96, 3.42, 36.53], [-3.07, 1.88, 35.83], [-4.85, 1.88, 35.43], [-3.07, 1.9, 34.1], [-4.86, 1.9, 33.6], [-3.97, 3.45, 33.07], [-4.92, 1.92, 31.8], [-3.94, 3.48, 31.3], [-3.04, 1.88, 31.05], [-4.12, 3.6, 29.54], [-3.22, 2.08, 29.37], [-4.84, 2.13, 28.47], [-6.63, 1.88, 36.53], [-5.74, 0.33, 35.83], [-7.53, 0.34, 35.43], [-5.75, 0.36, 34.1], [-7.53, 0.36, 33.6], [-6.64, 1.9, 33.07], [-7.56, 0.36, 31.76], [-6.69, 1.9, 31.23], [-5.82, 0.37, 30.65], [-6.71, 1.86, 29.41], [-5.68, 0.45, 28.8], [-7.59, 0.45, 28.15], [-3.96, 0.33, 36.53], [-3.07, -1.21, 35.83], [-4.85, -1.21, 35.43], [-3.07, -1.19, 34.1], [-4.86, -1.19, 33.6], [-3.97, 0.36, 33.07], [-4.94, -1.21, 31.79], [-4.08, 0.36, 31.3], [-3.1, -1.15, 30.91], [-4.05, 0.43, 29.52], [-3.22, -1.18, 29.2], [-4.85, -1.23, 28.27], [-9.31, 0.33, 36.53], [-8.42, -1.21, 35.83], [-2.18, 3.42, 35.43], [-8.42, -1.19, 34.1], [-2.18, 3.45, 33.6], [-9.32, 0.36, 33.07], [-2.14, 3.5, 31.79], [-9.31, 0.38, 31.19], [-8.42, -1.14, 30.59], [-9.37, 0.39, 29.35], [-8.52, -1.15, 28.79], [-2.34, 3.41, 28.46], [-6.63, -1.21, 36.53], [-5.74, -2.76, 35.83], [-7.53, -2.75, 35.43], [-5.75, -2.73, 34.1], [-7.53, -2.73, 33.6], [-6.64, -1.19, 33.07], [-7.49, -2.71, 31.78], [-6.68, -1.18, 31.18], [-5.78, -2.72, 30.69], [-6.69, -1.09, 29.34], [-5.81, -2.67, 28.96], [-7.55, -2.67, 28.19], [-1.28, 1.88, 36.53], [-0.39, 0.33, 35.83], [-2.18, 0.34, 35.43], [-0.4, 0.36, 34.1], [-2.18, 0.36, 33.6], [-1.29, 1.9, 33.07], [-2.19, 0.4, 31.8], [-1.22, 1.96, 31.26], [-0.38, 0.4, 30.73], [-1.33, 1.96, 29.47], [-0.49, 0.38, 28.93], [-2.36, 0.42, 28.68]], "largest_force_eV_per_A": 0.073}, "notes_on_the_results": {"warnings": ["LaAlO₃'s bare levels, and so the dipole, are those of its partly filled plane, and may be far from a real surface's. So may the line-up, where the crystals hardly bond."]}, "run_times": ["structure search with the learned potential PET-MAD and D3 (162 atoms): 419 s on 16 vCPUs (AMD EPYC).", "r²SCAN+rVV10 potentials and edges of a bulk crystal in our DFT code (10 atoms): 9 s on 16 vCPUs (Intel Xeon).", "HSE06 band edges of a bulk crystal in our DFT code (10 atoms): 6 s on 16 vCPUs (AMD EPYC).", "r²SCAN+rVV10 relaxation of a slab in our DFT code, 3 runs (72 to 162 atoms): 88 to 265 s each on 16 vCPUs (AMD EPYC).", "r²SCAN+rVV10 single point of a slab in our DFT code, 3 runs (72 to 162 atoms): 34 to 206 s each on 16 vCPUs (AMD EPYC)."]}